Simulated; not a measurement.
{"formula": "Nb9Mn4Ge", "space_group": "I4/mcm", "property": "Bader charges", "method": {"name": "r²SCAN, with Bader's analysis of the density", "program": "our DFT code", "known_error": "In our tests on over 100 crystals, our DFT code's and VASP's mean charges of an element differed by 0.01 e in the median, and by about 0.3 e at most, in perchlorates, where our DFT code's match a calculation with all the electrons."}, "notes": ["Sites are numbered by element in the order of the structure's list, and are given only where an element's atoms differ by 0.05 e or more.", "A Bader charge is not an oxidation state: in a salt it's usually smaller, and in an alloy it also counts how the atoms share the space.", "Our own script averages the atoms' charges, and gives any maximum of the density on a bond between two like atoms of a non-metal or metalloid to those atoms.", "Electrons between the atoms, as in an electride, count as an atom's unless the density has a maximum there.", "The remaining notes are on the crystal's structure and ground state.", "r²SCAN can give a metal moments that are too large, or that the real one lacks, and can choose the wrong order."], "caution": "The crystal's structure or ground state is in some doubt; see the notes after the results.", "structure": {"cell": {"a": 13.381, "c": 5.152}, "sites": [["Nb", "4b", 0, 0.5, 0.25], ["Nb", "16k", 0.0656, 0.2952, 0], ["Nb", "16k", 0.0816, 0.841, 0], ["Mn", "8e", 0.25, 0.25, 0.25], ["Mn", "8h", 0.1339, 0.6339, 0], ["Ge", "4a", 0, 0, 0.25]], "relaxed_in": "r²SCAN", "starting_structure": "a guess, made by putting other elements into another crystal's structure, and relaxing or resizing it with learned potentials"}, "values": {"mean_charges_e": {"Nb": 0.36, "Mn": -0.51, "Ge": -1.15}, "charges_of_unlike_sites_e": {"Nb1": 0.23, "Nb2": 0.29, "Nb3": 0.45, "Mn1": -0.44, "Mn2": -0.59}, "mean_basin_volumes_Å3": {"Nb": 17.0, "Mn": 15.0, "Ge": 17.6}}, "ground_state": {"method": "r²SCAN", "program": "our DFT code", "energy_above_hull_meV_per_atom": 8, "magnetic_order": "antiferromagnetic", "kind_of_order_is_decided_in_this_method": false}, "notes_on_the_results": {"notes": ["The remaining notes are on the crystal's structure and ground state.", "The magnetic order is undecided, since the lowest states are too close to rank with confidence.", "Against the structure on which the magnetic orders were first compared, the lowest one's relaxation shifts atoms by up to 0.06 Å."]}, "run_times": {"this_property": ["Our DFT code, r²SCAN single point with Bader charges (28 atoms, 192 k-points, spin-polarised): 4.7 min on 16 vCPUs (Intel Xeon)."]}}